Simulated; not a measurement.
{"property": "nucleation of a metal on a surface: a small cluster", "metal": "Au", "atoms": 2, "substrate": "Si(100)-(2×1), with one H on each dimer atom", "series": ["Au clusters on Si(100)-(2×1), with one H on each dimer atom, by the number of atoms", "Clusters of 2 atoms on Si(100)-(2×1), with one H on each dimer atom, by the metal", "Clusters of 2 Au atoms, by the substrate"], "slab": "The slab was cut from the bulk crystal, with 7 atomic layers and an H-capped back. The lowest 2 layers and their H are held. Its cell has 80 atoms. This is the flat monohydride, whereas a wafer that was last cleaned in HF is rougher and richer in H.", "method": "Plane-wave PAW DFT, with a dipole correction, a 2×2 k-mesh shifted off Γ and 0.03 eV of Gaussian smearing, from which the energies are extrapolated to none. r²SCAN+rVV10 (cutoff 510 eV) chose the structures. PBEsol (510 eV) and rev-vdW-DF2 (510 eV) relaxed those again wherever they give a value, with no wider search. All are on r²SCAN+rVV10's lattice. HSE06+D3(BJ) (510 eV) gives single points on r²SCAN+rVV10's structures. In the DFT code each final energy had a search for lower electronic states with collinear spins, which doesn't try every magnetic order. There is no spin–orbit, zero-point or thermal term, and no vibrations were calculated. The free atom is in each method's lowest state, which needn't be the real atom's.", "search": "The learned potentials PET-MAD-S v1.6.0 and PET-OMat-S v1.0.0 (with D3) and a third one relaxed 430 random, grown and altered starts, and any that split or came within 4.3 Å of its periodic image was dropped. r²SCAN+rVV10 at 450 eV on a 1×1 k-mesh shifted off Γ began to relax 8 of their low structures, and went on with 2, of which 2 had the full settings. A potential also chose some of the relaxations' steps, but every structure here ends on DFT's own forces (at most 0.06 eV/Å, or 0.08 in the other relaxed methods).", "definitions": "On the learned potentials most of this metal's clusters break bonds of this surface, so flat and heaped ones aren't compared. The energies are of the lowest structure that was met by relaxing clusters onto the surface, and include any reaction, so the binding against free atoms is only a lower bound. A positive binding is a gain.", "known_errors": "This method missed our own marks against measurements. In r²SCAN+rVV10, dimers' binding on metals had a median error of 47% (0.09 eV; always guessing the measured median gives 34%), too strong in 6 of 14, with the right sign in 10 of 11 changes over 0.1 eV. Lone atoms' binding, nearly all on metals, had a median error of 26% (0.53 eV; always guessing the measured median gives 15%), too strong in 21 of 26, with the right sign in 48 of 62 changes over 0.1 eV. Whether the flat cluster of six is the lower gave the observed wetting in 50 of 59 pairs, and wrongly said 'wets' in 9 and 'does not wet' in 0, while guessing that metals alone are wetted gets 50. No nitride, silica or passivated face was among these. A search of twice the effort from another seed, on 5 random pairs of this sort, ended over 0.1 eV lower for 3 of 10 structures and as much higher for 1 (by at most 0.6 eV, or 4% of that one's binding against free atoms).", "doubts": ["Some of these results are doubtful; see the notes after them."], "energies_eV": {"binding per atom, against lone adatoms": {"r²SCAN+rVV10": 0.39, "PBEsol": 0.59, "rev-vdW-DF2": 0.36, "HSE06+D3(BJ)": 0.5}, "energy per atom over the bulk metal": {"r²SCAN+rVV10": 1.04, "PBEsol": 0.84, "rev-vdW-DF2": 0.86}, "binding per atom, against free atoms": {"r²SCAN+rVV10": 2.78, "PBEsol": 2.89, "rev-vdW-DF2": 2.51, "HSE06+D3(BJ)": 2.57}}, "agreement_on_the_sign": {"binding per atom, against lone adatoms": "all 4 methods agree"}, "structures_in_r²SCAN+rVV10": {"surface_cell_ang": [[10.87, 0.0], [0.0, 10.87]], "lowest": {"shape": "a line", "distances_between_neighbours_ang": [2.66], "each_atom's_nearest_in_the_slab_ang": ["H 1.81, Si 2.30", "H 1.64, H 1.73, Si 2.46"], "heights_over_the_clean_slab's_highest_atom_but_H_ang": [1.89, 2.03], "slab_bonds_parted": {"H–Si": 1}, "largest_move_of_a_slab_atom_but_H_ang": 0.09, "bader_charge_e": -0.57, "atoms'_Hirshfeld_moments_muB": [0.0, 0.0], "moment_of_the_cell_muB": 0.0, "highest_filled_and_lowest_empty_level_on_the_mesh_from_the_vacuum_eV": [-5.3, -3.63], "binding_within_the_cluster_lifted_off_and_frozen_eV": 2.3, "binding_of_that_frozen_cluster_to_the_slab_eV": 3.27, "distance_to_its_periodic_image_ang": 9.2, "atoms_from_its_middle_ang": ["Au -0.94 0.94 -0.07", "Au 0.94 -0.94 0.07"], "nearest_slab_atoms_ang": ["H 2.07 -2.07 -0.29", "H 0.00 0.01 1.17", "Si -1.92 1.92 -1.90", "Si 1.86 -1.86 -2.01"]}}, "states_in_HSE06+D3(BJ)": {"lowest": {"moment_of_the_cell_muB": 0.0, "highest_filled_and_lowest_empty_level_on_the_mesh_from_the_vacuum_eV": [-5.5, -3.4]}, "clean slab": {"band_edges_from_the_vacuum_on_a_2x2_mesh_through_Gamma_eV": [-5.43, -3.59]}}, "lone_adatom": {"binding_against_the_free_atom_eV": {"r²SCAN+rVV10": 2.39, "PBEsol": 2.3, "rev-vdW-DF2": 2.14, "HSE06+D3(BJ)": 2.07}, "in_r²SCAN+rVV10": {"each_atom's_nearest_in_the_slab_ang": ["Si 2.36, Si 2.36"], "heights_over_the_clean_slab's_highest_atom_but_H_ang": [1.34], "slab_bonds_parted": {"Si–Si": 1}, "largest_move_of_a_slab_atom_but_H_ang": 0.81, "bader_charge_e": -0.84, "atoms'_Hirshfeld_moments_muB": [0.3], "moment_of_the_cell_muB": 1.0, "highest_filled_and_lowest_empty_level_on_the_mesh_from_the_vacuum_eV": [-5.05, -4.24]}}, "free_atom's_unpaired_electrons": {"r²SCAN+rVV10": 1.0, "PBEsol": 1.0, "rev-vdW-DF2": 1.0, "HSE06+D3(BJ)": 1.0}, "bulk_metal_cohesive_energy_eV": {"r²SCAN+rVV10": 3.82, "PBEsol": 3.73, "rev-vdW-DF2": 3.37}, "clean_slab_in_r²SCAN+rVV10": {"band_edges_from_the_vacuum_on_a_2x2_mesh_through_Gamma_eV": [-5.19, -3.77]}, "notes_on_the_results": {"doubts": ["On the learned potentials, bonds of the slab parted under 69% of the clusters of four that were let down on it. Such structures are many, so a lower one may well have been missed, for the lone adatom too."]}, "run_times": ["relaxations with a learned potential, and not DFT, 3 runs (81 to 82 atoms): 7 to 8 s each on one shared H100.", "search for a cluster's structures on the learned potential PET-MAD-S v1.6.0, 2 runs (81 to 82 atoms): 203 to 768 s each on 8 vCPUs (AMD EPYC, Intel Xeon).", "search for a cluster's structures on the learned potential PET-OMat-S v1.0.0, 2 runs (81 to 82 atoms): 333 to 614 s each on 8 vCPUs (AMD EPYC).", "r²SCAN+rVV10 points of a first look at a cluster, in the DFT code, 8 runs (81 to 82 atoms): 42 to 156 s each on 8 vCPUs (AMD EPYC, Intel Xeon).", "r²SCAN+rVV10 points of a first look at a cluster (first steps chosen on PET-MAD-S v1.6.0, corrected to them), in the DFT code, 4 runs (81 to 82 atoms): 51 to 88 s each on 8 vCPUs (AMD EPYC, Intel Xeon).", "r²SCAN+rVV10 points of a first look at a cluster (first steps chosen on PET-OMat-S v1.0.0, corrected to them), in the DFT code, 4 runs (81 to 82 atoms): 53 to 112 s each on 8 vCPUs (AMD EPYC, Intel Xeon).", "r²SCAN+rVV10 points that relax a cluster, with the search for lower states (first steps chosen on PET-OMat-S v1.0.0, corrected to them), in the DFT code, 2 runs (81 to 82 atoms): 149 to 393 s each on 16 vCPUs (AMD EPYC, Intel Xeon).", "r²SCAN+rVV10 points that relax a cluster, with the search for lower states (first steps chosen on PET-MAD-S v1.6.0, corrected to them), in the DFT code (82 atoms): 199 s on 16 vCPUs (AMD EPYC 9755).", "PBEsol points that relax a cluster, with the search for lower states (first steps chosen on PET-OMat-S v1.0.0, corrected to them), in the DFT code, 2 runs (81 to 82 atoms): 67 to 74 s each on 16 vCPUs (AMD EPYC 9755, AMD EPYC 9R45).", "rev-vdW-DF2 points that relax a cluster, with the search for lower states (first steps chosen on PET-OMat-S v1.0.0, corrected to them), in the DFT code, 2 runs (81 to 82 atoms): 72 to 181 s each on 16 vCPUs (AMD EPYC, AMD EPYC 9755).", "HSE06+D3(BJ) single point of a cluster on its slab, with the search for lower states, in the DFT code, 2 runs (81 to 82 atoms): 728 to 962 s each on 32 vCPUs (AMD EPYC 9755).", "r²SCAN+rVV10 single points of a cluster lifted off its slab, with the search for lower states, in the DFT code (2 atoms): 116 s on 8 vCPUs (Intel Xeon).", "r²SCAN+rVV10 relaxation of a clean slab (80 atoms): 55 s on 16 vCPUs (AMD EPYC).", "test of whether clusters break a slab's bonds, on the learned potential PET-MAD-S v1.6.0 (84 atoms): 186 s on 4 vCPUs (AMD EPYC).", "test of whether clusters break a slab's bonds, on the learned potential PET-OMat-S v1.0.0 (84 atoms): 207 s on 4 vCPUs (AMD EPYC).", "drawing of a cluster's random starts, 5 runs (81 to 83 atoms): 2 to 3 s each on 4 vCPUs (AMD EPYC).", "r²SCAN+rVV10 points that relax a cluster (first steps chosen on PET-OMat-S v1.0.0, corrected to them), in the DFT code (81 atoms): 114 s on 8 vCPUs (AMD EPYC 9755).", "PBEsol relaxation of a clean slab, 2 runs (80 atoms): 13 to 35 s each on 16 vCPUs (AMD EPYC).", "rev-vdW-DF2 relaxation of a clean slab, 2 runs (80 atoms): 22 to 52 s each on 16 vCPUs (AMD EPYC).", "r²SCAN+rVV10 single point of a clean slab, with the search for lower states, in the DFT code (80 atoms): 62 s on 16 vCPUs (AMD EPYC).", "r²SCAN+rVV10 states of a free atom in the DFT code (1 atoms): 33 s on 8 vCPUs (AMD EPYC).", "r²SCAN+rVV10 relaxation of a bulk metal in the DFT code (1 atoms): 11 s on 8 vCPUs (AMD EPYC).", "r²SCAN+rVV10 single point of a clean slab, for its band edges, in the DFT code (80 atoms): 10 s on one H200.", "PBEsol single point of a clean slab, with the search for lower states, in the DFT code (80 atoms): 42 s on 16 vCPUs (AMD EPYC).", "PBEsol states of a free atom in the DFT code (1 atoms): 11 s on 8 vCPUs (AMD EPYC).", "PBEsol relaxation of a bulk metal in the DFT code (1 atoms): 8 s on 8 vCPUs (AMD EPYC).", "rev-vdW-DF2 single point of a clean slab, with the search for lower states, in the DFT code (80 atoms): 49 s on 16 vCPUs (AMD EPYC).", "rev-vdW-DF2 states of a free atom in the DFT code (1 atoms): 26 s on 8 vCPUs (AMD EPYC).", "rev-vdW-DF2 relaxation of a bulk metal in the DFT code (1 atoms): 9 s on 8 vCPUs (AMD EPYC).", "HSE06+D3(BJ) single point of a clean slab, with the search for lower states, in the DFT code (80 atoms): 26 s on one H200.", "HSE06+D3(BJ) states of a free atom in the DFT code (1 atoms): 36 s on 8 vCPUs (AMD EPYC).", "HSE06+D3(BJ) single point of a clean slab, for its band edges, in the DFT code (80 atoms): 11 s on one H100."]}